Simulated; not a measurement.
{"series": "Reactions with H2O in the gas: protolysis, by its H–OH, at a precursor's CH3", "what_changes": "the precursor, which may be a fragment of one or the product of its earlier exchanges, and may never have been made", "about": "These values are gathered from the members' own records, and the series may have further members that aren't given here. A pair of members is compared in the methods that have both. The methods disagree on it if two put it in opposite orders, each by more than any stated margin, and it's otherwise too close to tell if one is within that margin. Signs are counted likewise. A percentage is null where the mean size is within the margin. Agreement between methods doesn't show that they're right.", "quantities": [{"quantity": "the reaction's enthalpy at 298 K, in kJ/mol", "methods_and_checks": ["Single points in def2-TZVPD in PySCF, on ωB97X-D3(BJ) structures (or in a few cases ωB97X-V's) that the learned potential OrbMol-v2 proposed, with harmonic thermal terms. Each is one reaction of free molecules in the gas, which was listed by rule, and the pair may react faster in another way. Against measurements on small molecules, ωB97M-V missed three of our five marks. Its reaction enthalpies are off by 7 kJ/mol on average (8%) in 27 cases with no transition metal, which passed, and by 20 (24%) in 14 with one, which missed. Its 16 rates of abstraction are off threefold on average, which passed. Its 12 other rates are off twentyfold, and their changes between like cases by 106%, which missed. The worst are its only two of transition metals: Ti(NMe2)4 with NH3 is ten million times too slow, for no known reason, and Fe(CO)4 with H2, which changes spin, 20,000 times too fast. Its 20 activation energies are off by 7 kJ/mol (42%), which missed. In that order CCSD(T), which lacks that Ti case, is off by 6%, 16%, elevenfold, eightfold and 21%. Four more cases have no calculated rate. Nearly all the rates are of silanes and germanes, and none is of Mo, W, Ru, Rh or Ir, nor of an exchange between centres, a silylation, an addition to an oxo or a transfer of O."], "members": [{"member": "Al(CH3)(OH)2 + H2O → Al(OH)3 + CH4", "ωB97M-V": -129.6, "PW6B95-D3(BJ)": -132.0, "PBE0-D3(BJ)": -124.4, "r²SCAN-D4": -134.7}, {"member": "Al(CH3)(OH)Cl + H2O → Al(OH)2Cl + CH4", "ωB97M-V": -123.3, "PW6B95-D3(BJ)": -125.4, "PBE0-D3(BJ)": -117.7, "r²SCAN-D4": -128.7}, {"member": "Al(CH3)2(OH) + H2O → Al(CH3)(OH)2 + CH4", "note": "Its own record has doubts.", "ωB97M-V": -140.2, "PW6B95-D3(BJ)": -142.6, "PBE0-D3(BJ)": -134.7, "r²SCAN-D4": -144.8}, {"member": "Al(CH3CH(CH3)O)(CH3)(OH) + H2O → Al(CH3CH(CH3)O)(OH)2 + CH4", "ωB97M-V": -129.8, "PW6B95-D3(BJ)": -132.4, "PBE0-D3(BJ)": -124.9, "r²SCAN-D4": -135.0}, {"member": "AlH(CH3)(OH) + H2O → AlH(OH)2 + CH4", "note": "Its own record has doubts.", "ωB97M-V": -138.9, "PW6B95-D3(BJ)": -141.1, "PBE0-D3(BJ)": -133.1, "r²SCAN-D4": -143.3}, {"member": "B(CH3)(OH)2 + H2O → B(OH)3 + CH4", "ωB97M-V": -119.9, "PW6B95-D3(BJ)": -123.9, "PBE0-D3(BJ)": -117.0, "r²SCAN-D4": -123.6}, {"member": "B(CH3)2(OH) + H2O → B(CH3)(OH)2 + CH4", "ωB97M-V": -130.4, "PW6B95-D3(BJ)": -134.5, "PBE0-D3(BJ)": -127.1, "r²SCAN-D4": -133.9}, {"member": "Ga(CH3)(OH)2 + H2O → Ga(OH)3 + CH4", "ωB97M-V": -55.6, "PW6B95-D3(BJ)": -58.4, "PBE0-D3(BJ)": -52.8, "r²SCAN-D4": -61.0}, {"member": "Ga(CH3)2(OH) + H2O → Ga(CH3)(OH)2 + CH4", "ωB97M-V": -74.9, "PW6B95-D3(BJ)": -78.2, "PBE0-D3(BJ)": -71.8, "r²SCAN-D4": -80.9}, {"member": "In(CH3)(OH)2 + H2O → In(OH)3 + CH4", "ωB97M-V": -29.7, "PW6B95-D3(BJ)": -31.7, "PBE0-D3(BJ)": -26.4, "r²SCAN-D4": -35.5}, {"member": "In(CH3)2(OH) + H2O → In(CH3)(OH)2 + CH4", "ωB97M-V": -52.8, "PW6B95-D3(BJ)": -55.7, "PBE0-D3(BJ)": -49.6, "r²SCAN-D4": -59.6}, {"member": "Pt(CH3)(OH)(CO)2 + H2O → Pt(OH)2(CO)2 + CH4", "ωB97M-V": 8.2, "PW6B95-D3(BJ)": 0.8, "PBE0-D3(BJ)": 4.6, "r²SCAN-D4": -12.4}, {"member": "Pt(CH3)(cod)(OH) + H2O → Pt(cod)(OH)2 + CH4 (cod is 1,5-cyclooctadiene, C8H12)", "ωB97M-V": -8.1, "PW6B95-D3(BJ)": -13.3, "PBE0-D3(BJ)": -8.4, "r²SCAN-D4": -20.9}, {"member": "Pt(CH3)2Cp(OH) + H2O → Pt(CH3)Cp(OH)2 + CH4 (Cp is cyclopentadienyl, C5H5)", "note": "Its own record has doubts.", "ωB97M-V": 33.3, "PW6B95-D3(BJ)": 26.4, "PBE0-D3(BJ)": 32.0, "r²SCAN-D4": 17.2}, {"member": "Pt(CH3)Cp(OH)2 + H2O → PtCp(OH)3 + CH4 (Cp is cyclopentadienyl, C5H5)", "ωB97M-V": 30.6, "PW6B95-D3(BJ)": 22.8, "PBE0-D3(BJ)": 27.9, "r²SCAN-D4": 13.3}, {"member": "Pt(MeCp)(CH3)(OH)2 + H2O → Pt(MeCp)(OH)3 + CH4 (MeCp is methylcyclopentadienyl, C6H7)", "ωB97M-V": 28.5, "PW6B95-D3(BJ)": 21.2, "PBE0-D3(BJ)": 26.4, "r²SCAN-D4": 12.1}, {"member": "Pt(MeCp)(CH3)2(OH) + H2O → Pt(MeCp)(CH3)(OH)2 + CH4 (MeCp is methylcyclopentadienyl, C6H7)", "note": "Its own record has doubts.", "ωB97M-V": 29.2, "PW6B95-D3(BJ)": 22.6, "PBE0-D3(BJ)": 29.1, "r²SCAN-D4": 15.0}, {"member": "Si(CH3)(OH)3 + H2O → Si(OH)4 + CH4", "ωB97M-V": -112.6, "PW6B95-D3(BJ)": -115.2, "PBE0-D3(BJ)": -107.0, "r²SCAN-D4": -116.6}, {"member": "Si(CH3)2(N(CH3)2)(OH) + H2O → Si(CH3)(N(CH3)2)(OH)2 + CH4", "ωB97M-V": -116.4, "PW6B95-D3(BJ)": -119.1, "PBE0-D3(BJ)": -110.4, "r²SCAN-D4": -120.2}, {"member": "Si(CH3)2(OH)2 + H2O → Si(CH3)(OH)3 + CH4", "ωB97M-V": -114.7, "PW6B95-D3(BJ)": -117.1, "PBE0-D3(BJ)": -108.6, "r²SCAN-D4": -118.3}, {"member": "Si(CH3)3(OH) + H2O → Si(CH3)2(OH)2 + CH4", "ωB97M-V": -116.1, "PW6B95-D3(BJ)": -118.4, "PBE0-D3(BJ)": -109.5, "r²SCAN-D4": -119.3}, {"member": "SiCl(CH3)(OH)2 + H2O → SiCl(OH)3 + CH4", "note": "Its own record has doubts.", "ωB97M-V": -102.7, "PW6B95-D3(BJ)": -105.2, "PBE0-D3(BJ)": -96.9, "r²SCAN-D4": -107.1}, {"member": "SiCl(CH3)2(OH) + H2O → SiCl(CH3)(OH)2 + CH4", "ωB97M-V": -109.7, "PW6B95-D3(BJ)": -112.0, "PBE0-D3(BJ)": -103.3, "r²SCAN-D4": -113.6}, {"member": "SiH(CH3)(OH)2 + H2O → SiH(OH)3 + CH4", "ωB97M-V": -113.5, "PW6B95-D3(BJ)": -115.8, "PBE0-D3(BJ)": -107.3, "r²SCAN-D4": -117.1}, {"member": "SiH(CH3)2(OH) + H2O → SiH(CH3)(OH)2 + CH4", "ωB97M-V": -113.0, "PW6B95-D3(BJ)": -115.1, "PBE0-D3(BJ)": -106.3, "r²SCAN-D4": -115.7}, {"member": "Sn(CH3)(OH)3 + H2O → Sn(OH)4 + CH4", "ωB97M-V": -26.3, "PW6B95-D3(BJ)": -28.2, "PBE0-D3(BJ)": -22.6, "r²SCAN-D4": -33.0}, {"member": "Sn(CH3)2(OH)2 + H2O → Sn(CH3)(OH)3 + CH4", "ωB97M-V": -46.8, "PW6B95-D3(BJ)": -49.5, "PBE0-D3(BJ)": -43.2, "r²SCAN-D4": -53.4}, {"member": "Sn(CH3)3(OH) + H2O → Sn(CH3)2(OH)2 + CH4", "ωB97M-V": -56.0, "PW6B95-D3(BJ)": -58.9, "PBE0-D3(BJ)": -52.0, "r²SCAN-D4": -62.8}, {"member": "Ta(CH3)(OH)2Cl2 + H2O → Ta(OH)3Cl2 + CH4", "ωB97M-V": -141.3, "PW6B95-D3(BJ)": -141.3, "PBE0-D3(BJ)": -135.2, "r²SCAN-D4": -144.4}, {"member": "Ta(CH3)2(OH)Cl2 + H2O → Ta(CH3)(OH)2Cl2 + CH4", "ωB97M-V": -147.1, "PW6B95-D3(BJ)": -148.6, "PBE0-D3(BJ)": -142.3, "r²SCAN-D4": -155.2}, {"member": "W(CH3)4(OH)2 + H2O → W(CH3)3(OH)3 + CH4", "ωB97M-V": -120.5, "PW6B95-D3(BJ)": -122.5, "PBE0-D3(BJ)": -116.0, "r²SCAN-D4": -131.6}, {"member": "W(CH3)5(OH) + H2O → W(CH3)4(OH)2 + CH4", "ωB97M-V": -125.6, "PW6B95-D3(BJ)": -128.7, "PBE0-D3(BJ)": -122.6, "r²SCAN-D4": -135.6}], "agreement": {"margin": 4.0, "all methods": {"on_each_member's_sign": {"agree": 31, "disagree": 1}, "on_each_pair's_order": {"agree": 449, "disagree": 0, "too_close_to_tell": 47}}, "PW6B95-D3(BJ) against ωB97M-V": {"on_each_member's_sign": {"agree": 31, "disagree": 0, "too_close_to_tell": 1}, "on_each_pair's_order": {"agree": 454, "disagree": 0, "too_close_to_tell": 42}, "mean_difference": -3.29, "mean_absolute_difference_as_percent_of_the_mean_size": 3.7, "mean_absolute_difference_in_changes_between_members_as_percent_of_their_mean_size": 3.0}, "PBE0-D3(BJ) against ωB97M-V": {"on_each_member's_sign": {"agree": 32, "disagree": 0}, "on_each_pair's_order": {"agree": 455, "disagree": 0, "too_close_to_tell": 41}, "mean_difference": 3.58, "mean_absolute_difference_as_percent_of_the_mean_size": 4.8, "mean_absolute_difference_in_changes_between_members_as_percent_of_their_mean_size": 4.8}, "r²SCAN-D4 against ωB97M-V": {"on_each_member's_sign": {"agree": 31, "disagree": 1}, "on_each_pair's_order": {"agree": 450, "disagree": 0, "too_close_to_tell": 46}, "mean_difference": -7.34, "mean_absolute_difference_as_percent_of_the_mean_size": 8.3, "mean_absolute_difference_in_changes_between_members_as_percent_of_their_mean_size": 7.7}}}, {"quantity": "the enthalpy of the fastest path's highest saddle over the free reactants at 298 K, in kJ/mol", "methods_and_checks": ["Single points in def2-TZVPD in PySCF, on ωB97X-D3(BJ) structures (or in a few cases ωB97X-V's) that the learned potential OrbMol-v2 proposed, with harmonic thermal terms. Each is one reaction of free molecules in the gas, which was listed by rule, and the pair may react faster in another way. Against measurements on small molecules, ωB97M-V missed three of our five marks. Its reaction enthalpies are off by 7 kJ/mol on average (8%) in 27 cases with no transition metal, which passed, and by 20 (24%) in 14 with one, which missed. Its 16 rates of abstraction are off threefold on average, which passed. Its 12 other rates are off twentyfold, and their changes between like cases by 106%, which missed. The worst are its only two of transition metals: Ti(NMe2)4 with NH3 is ten million times too slow, for no known reason, and Fe(CO)4 with H2, which changes spin, 20,000 times too fast. Its 20 activation energies are off by 7 kJ/mol (42%), which missed. In that order CCSD(T), which lacks that Ti case, is off by 6%, 16%, elevenfold, eightfold and 21%. Four more cases have no calculated rate. Nearly all the rates are of silanes and germanes, and none is of Mo, W, Ru, Rh or Ir, nor of an exchange between centres, a silylation, an addition to an oxo or a transfer of O."], "members": [{"member": "Al(CH3)(OH)2 + H2O → Al(OH)3 + CH4", "ωB97M-V": -2.7, "PW6B95-D3(BJ)": -2.8, "PBE0-D3(BJ)": -11.7, "r²SCAN-D4": -22.6}, {"member": "Al(CH3)(OH)Cl + H2O → Al(OH)2Cl + CH4", "ωB97M-V": -5.6, "PW6B95-D3(BJ)": -5.4, "PBE0-D3(BJ)": -14.7, "r²SCAN-D4": -25.6}, {"member": "Al(CH3)2(OH) + H2O → Al(CH3)(OH)2 + CH4", "note": "Its own record has doubts.", "ωB97M-V": -9.1, "PW6B95-D3(BJ)": -9.0, "PBE0-D3(BJ)": -17.8, "r²SCAN-D4": -28.6}, {"member": "Al(CH3CH(CH3)O)(CH3)(OH) + H2O → Al(CH3CH(CH3)O)(OH)2 + CH4", "ωB97M-V": -3.1, "PW6B95-D3(BJ)": -2.9, "PBE0-D3(BJ)": -11.9, "r²SCAN-D4": -22.6}, {"member": "AlH(CH3)(OH) + H2O → AlH(OH)2 + CH4", "note": "Its own record has doubts.", "ωB97M-V": -7.6, "PW6B95-D3(BJ)": -7.9, "PBE0-D3(BJ)": -16.7, "r²SCAN-D4": -27.5}, {"member": "B(CH3)(OH)2 + H2O → B(OH)3 + CH4", "ωB97M-V": 146.8, "PW6B95-D3(BJ)": 148.0, "PBE0-D3(BJ)": 136.8, "r²SCAN-D4": 130.4}, {"member": "B(CH3)2(OH) + H2O → B(CH3)(OH)2 + CH4", "ωB97M-V": 120.8, "PW6B95-D3(BJ)": 121.1, "PBE0-D3(BJ)": 110.2, "r²SCAN-D4": 104.5}, {"member": "Ga(CH3)(OH)2 + H2O → Ga(OH)3 + CH4", "ωB97M-V": 70.6, "PW6B95-D3(BJ)": 72.2, "PBE0-D3(BJ)": 62.1, "r²SCAN-D4": 51.1}, {"member": "Ga(CH3)2(OH) + H2O → Ga(CH3)(OH)2 + CH4", "ωB97M-V": 54.5, "PW6B95-D3(BJ)": 55.9, "PBE0-D3(BJ)": 46.3, "r²SCAN-D4": 34.7}, {"member": "In(CH3)(OH)2 + H2O → In(OH)3 + CH4", "ωB97M-V": 78.0, "PW6B95-D3(BJ)": 81.0, "PBE0-D3(BJ)": 71.9, "r²SCAN-D4": 60.4}, {"member": "In(CH3)2(OH) + H2O → In(CH3)(OH)2 + CH4", "ωB97M-V": 58.2, "PW6B95-D3(BJ)": 60.7, "PBE0-D3(BJ)": 52.1, "r²SCAN-D4": 39.8}, {"member": "Pt(CH3)(OH)(CO)2 + H2O → Pt(OH)2(CO)2 + CH4", "ωB97M-V": 211.1, "PW6B95-D3(BJ)": 206.9, "PBE0-D3(BJ)": 195.3, "r²SCAN-D4": 174.7}, {"member": "Pt(CH3)(cod)(OH) + H2O → Pt(cod)(OH)2 + CH4 (cod is 1,5-cyclooctadiene, C8H12)", "ωB97M-V": 165.6, "PW6B95-D3(BJ)": 164.9, "PBE0-D3(BJ)": 155.4, "r²SCAN-D4": 142.5}, {"member": "Pt(CH3)2Cp(OH) + H2O → Pt(CH3)Cp(OH)2 + CH4 (Cp is cyclopentadienyl, C5H5)", "note": "Its own record has doubts.", "ωB97M-V": 171.9, "PW6B95-D3(BJ)": 173.4, "PBE0-D3(BJ)": 157.3, "r²SCAN-D4": 140.6}, {"member": "Pt(CH3)Cp(OH)2 + H2O → PtCp(OH)3 + CH4 (Cp is cyclopentadienyl, C5H5)", "ωB97M-V": 195.9, "PW6B95-D3(BJ)": 193.5, "PBE0-D3(BJ)": 183.8, "r²SCAN-D4": 162.6}, {"member": "Pt(MeCp)(CH3)(OH)2 + H2O → Pt(MeCp)(OH)3 + CH4 (MeCp is methylcyclopentadienyl, C6H7)", "ωB97M-V": 201.0, "PW6B95-D3(BJ)": 198.3, "PBE0-D3(BJ)": 188.4, "r²SCAN-D4": 167.3}, {"member": "Pt(MeCp)(CH3)2(OH) + H2O → Pt(MeCp)(CH3)(OH)2 + CH4 (MeCp is methylcyclopentadienyl, C6H7)", "note": "Its own record has doubts.", "ωB97M-V": 170.3, "PBE0-D3(BJ)": 156.0, "r²SCAN-D4": 137.6}, {"member": "Si(CH3)(OH)3 + H2O → Si(OH)4 + CH4", "ωB97M-V": 152.6, "PW6B95-D3(BJ)": 151.0, "PBE0-D3(BJ)": 144.5, "r²SCAN-D4": 134.9}, {"member": "Si(CH3)2(N(CH3)2)(OH) + H2O → Si(CH3)(N(CH3)2)(OH)2 + CH4", "ωB97M-V": 170.1, "PW6B95-D3(BJ)": 169.1, "PBE0-D3(BJ)": 163.4, "r²SCAN-D4": 153.5}, {"member": "Si(CH3)2(OH)2 + H2O → Si(CH3)(OH)3 + CH4", "ωB97M-V": 163.1, "PW6B95-D3(BJ)": 162.5, "PBE0-D3(BJ)": 155.5, "r²SCAN-D4": 145.8}, {"member": "Si(CH3)3(OH) + H2O → Si(CH3)2(OH)2 + CH4", "ωB97M-V": 174.6, "PW6B95-D3(BJ)": 174.6, "PBE0-D3(BJ)": 167.8, "r²SCAN-D4": 158.9}, {"member": "SiCl(CH3)(OH)2 + H2O → SiCl(OH)3 + CH4", "note": "Its own record has doubts.", "ωB97M-V": 153.4, "PW6B95-D3(BJ)": 151.4, "PBE0-D3(BJ)": 144.4, "r²SCAN-D4": 135.6}, {"member": "SiCl(CH3)2(OH) + H2O → SiCl(CH3)(OH)2 + CH4", "ωB97M-V": 159.3, "PW6B95-D3(BJ)": 157.6, "PBE0-D3(BJ)": 151.0, "r²SCAN-D4": 143.1}, {"member": "SiH(CH3)(OH)2 + H2O → SiH(OH)3 + CH4", "ωB97M-V": 150.7, "PW6B95-D3(BJ)": 149.6, "PBE0-D3(BJ)": 141.6, "r²SCAN-D4": 132.8}, {"member": "SiH(CH3)2(OH) + H2O → SiH(CH3)(OH)2 + CH4", "ωB97M-V": 161.4, "PW6B95-D3(BJ)": 161.2, "PBE0-D3(BJ)": 153.1, "r²SCAN-D4": 145.1}, {"member": "Sn(CH3)(OH)3 + H2O → Sn(OH)4 + CH4", "ωB97M-V": 126.8, "PW6B95-D3(BJ)": 128.5, "PBE0-D3(BJ)": 119.2, "r²SCAN-D4": 102.4}, {"member": "Sn(CH3)2(OH)2 + H2O → Sn(CH3)(OH)3 + CH4", "ωB97M-V": 123.8, "PW6B95-D3(BJ)": 124.3, "PBE0-D3(BJ)": 116.2, "r²SCAN-D4": 100.4}, {"member": "Sn(CH3)3(OH) + H2O → Sn(CH3)2(OH)2 + CH4", "ωB97M-V": 123.1, "PW6B95-D3(BJ)": 124.0, "PBE0-D3(BJ)": 116.4, "r²SCAN-D4": 102.7}, {"member": "Ta(CH3)(OH)2Cl2 + H2O → Ta(OH)3Cl2 + CH4", "ωB97M-V": 15.6, "PW6B95-D3(BJ)": 19.0, "PBE0-D3(BJ)": 12.1, "r²SCAN-D4": 2.9}, {"member": "Ta(CH3)2(OH)Cl2 + H2O → Ta(CH3)(OH)2Cl2 + CH4", "ωB97M-V": 28.1, "PW6B95-D3(BJ)": 32.6, "PBE0-D3(BJ)": 25.4, "r²SCAN-D4": 15.0}, {"member": "W(CH3)4(OH)2 + H2O → W(CH3)3(OH)3 + CH4", "ωB97M-V": 51.8, "PW6B95-D3(BJ)": 58.3, "PBE0-D3(BJ)": 55.2, "r²SCAN-D4": 40.0}, {"member": "W(CH3)5(OH) + H2O → W(CH3)4(OH)2 + CH4", "ωB97M-V": 39.0, "PW6B95-D3(BJ)": 41.7, "PBE0-D3(BJ)": 40.7, "r²SCAN-D4": 26.0}], "agreement": {"margin": 4.0, "all methods": {"on_each_member's_sign": {"agree": 29, "disagree": 0, "too_close_to_tell": 3}, "on_each_pair's_order": {"agree": 454, "disagree": 8, "too_close_to_tell": 34}}, "PBE0-D3(BJ) against ωB97M-V": {"on_each_member's_sign": {"agree": 30, "disagree": 0, "too_close_to_tell": 2}, "on_each_pair's_order": {"agree": 464, "disagree": 0, "too_close_to_tell": 32}, "mean_difference": -8.15, "mean_absolute_difference_as_percent_of_the_mean_size": 7.8, "mean_absolute_difference_in_changes_between_members_as_percent_of_their_mean_size": 5.1}, "r²SCAN-D4 against ωB97M-V": {"on_each_member's_sign": {"agree": 29, "disagree": 0, "too_close_to_tell": 3}, "on_each_pair's_order": {"agree": 456, "disagree": 6, "too_close_to_tell": 34}, "mean_difference": -20.4, "mean_absolute_difference_as_percent_of_the_mean_size": 18.8, "mean_absolute_difference_in_changes_between_members_as_percent_of_their_mean_size": 8.3}, "PW6B95-D3(BJ) against ωB97M-V": {"on_each_member's_sign": {"agree": 29, "disagree": 0, "too_close_to_tell": 2}, "on_each_pair's_order": {"agree": 438, "disagree": 0, "too_close_to_tell": 27}, "mean_difference": 0.439, "mean_absolute_difference_as_percent_of_the_mean_size": 1.5, "mean_absolute_difference_in_changes_between_members_as_percent_of_their_mean_size": 3.0}}}]}